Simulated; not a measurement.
{"formula": "Gd3Lu13O24", "space_group": "C2", "property": "Bader charges", "method": {"name": "r²SCAN, with Bader's analysis of the density", "program": "our DFT code", "known_error": "In our tests on over 100 crystals, our DFT code's and VASP's mean charges of an element differed by 0.01 e in the median, and by about 0.3 e at most, in perchlorates, where our DFT code's match a calculation with all the electrons."}, "notes": ["A Bader charge is not an oxidation state: in a salt it's usually smaller, and in an alloy it also counts how the atoms share the space.", "Our own script averages the atoms' charges, and gives any maximum of the density on a bond between two like atoms of a non-metal or metalloid to those atoms.", "The remaining notes are on the crystal's structure and ground state.", "The gap in r²SCAN is typically 20 to 30% too narrow, by our tests.", "r²SCAN can choose the wrong magnetic order, or give one to a crystal that really has none."], "caution": "The crystal's structure or ground state is in some doubt; see the notes after the results.", "structure": {"cell": {"a": 14.74, "b": 10.445, "c": 10.434, "beta": 134.88}, "sites": [["Gd", "2a", 0, 0, 0], ["Gd", "4c", 0.2174, 0.5307, 0.968], ["Lu", "2a", 0, 0.4956, 0], ["Lu", "2b", 0, 0.0642, 0.5], ["Lu", "2b", 0, 0.5657, 0.5], ["Lu", "4c", 0.003, 0.7795, 0.2525], ["Lu", "4c", 0.0039, 0.283, 0.2568], ["Lu", "4c", 0.2179, 0.0317, 0.4691], ["Lu", "4c", 0.2494, 0.28, 0.7814], ["Lu", "4c", 0.2488, 0.7824, 0.7141], ["O", "4c", 0.0965, 0.4103, 0.7015], ["O", "4c", 0.0963, 0.6514, 0.991], ["O", "4c", 0.0973, 0.9114, 0.4882], ["O", "4c", 0.1015, 0.1547, 0.2144], ["O", "4c", 0.1258, 0.1429, 0.7763], ["O", "4c", 0.1287, 0.9148, 0.9754], ["O", "4c", 0.13, 0.6391, 0.4775], ["O", "4c", 0.1305, 0.4244, 0.2828], ["O", "4c", 0.1367, 0.3726, 0.0188], ["O", "4c", 0.1375, 0.6877, 0.755], ["O", "4c", 0.1425, 0.182, 0.5237], ["O", "4c", 0.1466, 0.8782, 0.2696]], "relaxed_in": "r²SCAN", "starting_structure": "a guess, made by putting other elements into another crystal's structure, and relaxing or resizing it with learned potentials"}, "values": {"mean_charges_e": {"Gd": 2.11, "Lu": 2.18, "O": -1.45}, "mean_basin_volumes_Å3": {"Gd": 15.0, "Lu": 12.3, "O": 15.2}}, "ground_state": {"method": "r²SCAN", "program": "our DFT code", "energy_above_hull_meV_per_atom": 6, "magnetic_order": "ferrimagnetic", "kind_of_order_is_decided_in_this_method": false}, "notes_on_the_results": {"notes": ["The remaining notes are on the crystal's structure and ground state.", "The magnetic order is undecided, since the lowest states are too close to rank with confidence."]}, "run_times": {"this_property": ["Our DFT code, r²SCAN single point with Bader charges (40 atoms, 72 k-points, spin-polarised): 6.4 min on 16 vCPUs (AMD EPYC)."]}}